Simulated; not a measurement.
{"property": "how strain changes a point defect's energies", "host": "wurtzite GaN", "formula": "GaN", "defect": "Be on a site of Ga paired with Fe on a site of Ga", "symbol": "Be_Ga–Fe_Ga", "method": "Plane-wave PAW DFT, in a supercell of 300 sites with one k-point at Γ, Gaussian smearing of 0.01 eV and no symmetry, at 0 K and without vibrations, dispersion or spin–orbit coupling. Each charge starts from its own lowest site, structure and spin, which a search of many sites, rebonded shapes and random moves had found in r²SCAN and HSE06, without strain and with an older build. HSE06 relaxed the atoms to 0.005 eV/Å without strain, and to 0.01 at each strain of the series. DD-r²SCAN and r²SCAN each moved the atoms again, without strain. Each method has its own lattice and elastic constants, and its cutoff's middle is 510 eV in HSE06, 570 eV in DD-r²SCAN and 570 eV in r²SCAN. DD-r²SCAN is a dielectric-dependent global hybrid on r²SCAN, whose 18.4% of exact exchange is the inverse of r²SCAN's optical permittivity. G₀W₀ gives only the slope of the host's gap, on r²SCAN's orbitals and lattice and among 6×6×2 k-points, and warned that its gap or screening isn't converged. Each relaxed cell was searched for lower electronic states, with an open shell's net spin held. A strained one starts from the unstrained structure and magnetic order, so another form may come lower under strain. Dipoles come from the stress less the perfect supercell's, averaged over the defect's own symmetry. Charged formation energies have Kumagai and Oba's correction, with r²SCAN's static permittivity and its slope in the strain. Their dipoles take the band edge's own slope, in place of the program's estimated offset.", "known_error": "Against measurements, and as a share of their mean size, HSE06 missed the volumes of 12 dopants in Si, Ge, GaAs and diamond by 20% on average, the pressure shifts of 16 levels in Si, Ge, GaAs and InP by 19%, and the traceless dipoles of 6 defects in Si and diamond by 26%, with every clear sign right. Most of those levels' shifts are largely the band's own. No other host was checked, and so no oxide or nitride.", "definitions": "Strain and stress are positive in tension. The conventional cell's a lies along x and its b in the plane of x and y, and tensors are listed as xx, yy, zz, yz, xz and xy. The elastic dipole is minus the formation energy's slope in the strain, with the atoms' chemical potentials fixed. The relaxation volume is that energy's slope in the pressure, where 1 Å³ is 6.24 meV/GPa. It's the crystal's change of volume at a fixed number of sites. An atom's listed neighbours are only its nearest, and may leave out bonds that are over about a tenth longer. A charged defect's values depend on where its electrons go, and have the Fermi level tied to the valence band's top unless they name the conduction band. Where a strain splits either edge, dipoles and slopes take its mean, while the series takes the highest valence state and the lowest conduction one. Under biaxial strain the crystal is a film on the named plane with a free face, and under uniaxial stress a bar along the named direction with free sides, both by linear elasticity. Slopes are for the printed orientation under each equivalent plane or direction. The series takes at each sign the one that lowers the energy most, as if the defect could turn. Each charge is oriented and turned by itself, so the difference of two charges' printed slopes needn't be a level's. The values hold only for the printed form and its copies under the host's symmetry. Any form on an unlike site or along an unlike bond (basal instead of along c, or the reverse) wasn't strained, though it can lie close in energy and have slopes of the other sign.", "notes": ["By the search it can also take the charge -2, at which it wasn't strained.", "In DD-r²SCAN the dipole of the charge +1 has other axes than in HSE06, so that state has turned or taken another distortion.", "At a volume change of +1.5% in HSE06, the charge +1 may have changed its form, as its spin moved."], "host_crystal": {"space_group": "P6_3mc", "a_b_c_Å": {"HSE06": [3.185, 3.185, 5.178], "DD-r²SCAN": [3.171, 3.171, 5.157], "r²SCAN": [3.184, 3.184, 5.184]}, "volume_per_atom_Å3": {"HSE06": 11.37, "DD-r²SCAN": 11.23, "r²SCAN": 11.38}, "bulk_modulus_GPa": {"HSE06": 199, "DD-r²SCAN": 209, "r²SCAN": 196}, "elastic_constants_in_HSE06_GPa": {"C11": 368, "C12": 134, "C13": 96, "C33": 402, "C44": 101, "C66": 117}, "band_gap_eV": {"HSE06": 3.22, "DD-r²SCAN": 3.81, "r²SCAN": 2.37}, "gap_under_pressure_meV_per_GPa": {"HSE06": 38.6, "DD-r²SCAN": 37.6, "r²SCAN": 35.7, "G₀W₀": 46.2}, "dipole_to_add_per_unit_charge_for_the_conduction_band_in_HSE06_eV": [5.9, 5.9, 11.2, 0.0, 0.0, 0.0]}, "states": [{"charge": 1, "net_spin_μB": 3, "structure_in_HSE06": {"point_group_within_0.04_Å": "1", "in_words": "One Fe has 4 N at 1.76 to 1.91 Å, and lies on a site of Ga, which in the perfect crystal has 4 neighbours at a mean 1.95 Å. One Be has 3 N at 1.72 Å, and lies 0.38 Å from a site of Ga, which in the perfect crystal has 4 neighbours at a mean 1.95 Å. The largest moments, in μB, are 3.19 on Fe, -0.21 on N and 0.14 on N.", "nearest_atoms_Å": ["Fe -0.78 0.45 1.48", "Be 0.78 -0.45 -1.48", "N 2.26 0.39 -1.72", "N -0.69 0.41 -1.75", "N 0.79 -2.16 -1.72", "N 0.67 -0.44 1.03", "N -0.79 0.44 3.36", "N -2.31 -0.43 0.87", "N -0.82 2.26 0.85"]}, "Bader_charges_and_volumes_in_HSE06": "Fe +1.58 e and 8.8 Å³; Be +1.72 e and 1.8 Å³; the perfect host's Ga +1.69 e and 9.1 Å³; the perfect host's N -1.69 e and 13.7 Å³", "elastic_dipole_eV": {"HSE06": [-9.8, -5.5, -4.1, -1.3, 0.1, -1.0], "DD-r²SCAN": [-4.8, -7.5, -1.8, -0.6, 1.0, -2.3], "r²SCAN": [-9.3, -6.2, -7.1, 0.3, -0.5, 2.6]}, "relaxation_volume_Å3": {"HSE06": -5.2, "DD-r²SCAN": -3.6, "r²SCAN": -6.1}, "relaxation_volume_with_the_Fermi_level_at_the_conduction_band_Å3": {"HSE06": 1.0, "DD-r²SCAN": 2.4, "r²SCAN": -0.4}, "slopes_of_the_formation_energy": {"meV_per_%_of_biaxial_strain": {"(0 0 1)": {"HSE06": 133, "DD-r²SCAN": 114, "r²SCAN": 122}}, "meV_per_%_of_strain_under_uniaxial_stress": {"[1 0 0]": {"HSE06": 74, "DD-r²SCAN": 21, "r²SCAN": 61}, "[1 1 0]": {"HSE06": 43, "DD-r²SCAN": 74, "r²SCAN": 1}, "[0 1 0]": {"HSE06": 19, "DD-r²SCAN": 21, "r²SCAN": 61}}}}, {"charge": 0, "net_spin_μB": 4, "structure_in_HSE06": {"point_group_within_0.04_Å": "m", "in_words": "One Be has 3 N at 1.72 to 1.73 Å, and lies 0.39 Å from a site of Ga, which in the perfect crystal has 4 neighbours at a mean 1.95 Å. One Fe has 4 N at 1.86 to 1.96 Å, and lies on a site of Ga, which in the perfect crystal has 4 neighbours at a mean 1.95 Å. The largest moments, in μB, are 3.82 on Fe, -0.36 on N, 0.14 on N and 0.13 on N.", "nearest_atoms_Å": ["Be -0.95 0.55 1.35", "Fe 0.95 -0.55 -1.35", "N -0.66 0.38 3.04", "N -0.66 2.09 0.65", "N -2.13 -0.47 0.65", "N 1.13 -0.65 0.50", "N -0.62 0.36 -2.02", "N 2.56 0.37 -1.99", "N 0.96 -2.40 -1.99"]}, "Bader_charges_and_volumes_in_HSE06": "Be +1.72 e and 1.8 Å³; Fe +1.61 e and 9.3 Å³", "elastic_dipole_eV": {"HSE06": [-3.1, -4.8, -7.0, 0.4, -0.7, -1.4], "DD-r²SCAN": [-2.5, -4.2, -6.2, 0.5, -0.9, -1.4], "r²SCAN": [-6.0, -6.3, -8.9, -0.3, 0.5, -0.3]}, "relaxation_volume_Å3": {"HSE06": -4.0, "DD-r²SCAN": -3.3, "r²SCAN": -5.8}, "slopes_of_the_formation_energy": {"meV_per_%_of_biaxial_strain": {"(0 0 1)": {"HSE06": 46, "DD-r²SCAN": 37, "r²SCAN": 81}}, "meV_per_%_of_strain_under_uniaxial_stress": {"[1 0 0], [0 1 0]": {"HSE06": 5, "DD-r²SCAN": 2, "r²SCAN": 25}, "[1 1 0]": {"HSE06": 37, "DD-r²SCAN": 34, "r²SCAN": 32}}}}, {"charge": -1, "net_spin_μB": 5, "structure_in_HSE06": {"point_group_within_0.04_Å": "1", "in_words": "One Fe has 4 N at 1.95 to 1.99 Å, and lies on a site of Ga, which in the perfect crystal has 4 neighbours at a mean 1.95 Å. One Be has 4 N at 1.82 to 1.83 Å, and lies on a site of Ga, which in the perfect crystal has 4 neighbours at a mean 1.95 Å. The largest moments, in μB, are 4.05 on Fe, 0.18 on N, 0.15 on N and 0.15 on N.", "nearest_atoms_Å": ["Be 1.57 0.00 0.01", "Fe -1.57 0.00 -0.01", "N 3.06 0.86 -0.59", "N 1.56 -1.73 -0.59", "N 0.07 0.87 -0.60", "N 1.56 0.00 1.84", "N -1.63 -1.86 -0.64", "N -1.63 0.00 1.97", "N -3.22 0.92 -0.64"]}, "Bader_charges_and_volumes_in_HSE06": "Fe +1.61 e and 9.5 Å³; Be +1.72 e and 1.7 Å³", "elastic_dipole_eV": {"HSE06": [-8.1, -8.3, -5.9, 0.0, 0.1, -0.1], "DD-r²SCAN": [-8.0, -8.1, -5.6, 0.0, 0.1, -0.1], "r²SCAN": [-8.4, -8.6, -5.8, 0.0, 0.1, -0.1]}, "relaxation_volume_Å3": {"HSE06": -6.0, "DD-r²SCAN": -5.5, "r²SCAN": -6.2}, "relaxation_volume_with_the_Fermi_level_at_the_conduction_band_Å3": {"HSE06": -12.2, "DD-r²SCAN": -11.6, "r²SCAN": -11.9}, "slopes_of_the_formation_energy": {"meV_per_%_of_biaxial_strain": {"(0 0 1)": {"HSE06": 136, "DD-r²SCAN": 134, "r²SCAN": 143}}, "meV_per_%_of_strain_under_uniaxial_stress": {"[1 0 0], [0 1 0]": {"HSE06": 45, "DD-r²SCAN": 44, "r²SCAN": 47}, "[1 1 0]": {"HSE06": 49, "DD-r²SCAN": 47, "r²SCAN": 51}}}}], "levels": [{"transition": "(+1/0)", "notes": ["These charges' lowest forms are different centres, on unlike sites, along unlike axes or with their parts exchanged. So this level and its shifts hold only if the defect can move from one to the other."], "above_the_valence_band_eV": {"HSE06": 0.01, "DD-r²SCAN": 0.16, "r²SCAN": 0.1}, "growth_of_its_distance_from_the_valence_band_meV_per_GPa": {"HSE06": 7, "DD-r²SCAN": 2, "r²SCAN": 2}, "growth_of_its_distance_from_the_conduction_band_meV_per_GPa": {"HSE06": 31, "DD-r²SCAN": 36, "r²SCAN": 33}}, {"transition": "(0/-1)", "notes": ["These charges' lowest forms are different centres, on unlike sites, along unlike axes or with their parts exchanged. So this level and its shifts hold only if the defect can move from one to the other."], "above_the_valence_band_eV": {"HSE06": 0.66, "DD-r²SCAN": 0.86, "r²SCAN": 0.51}, "growth_of_its_distance_from_the_valence_band_meV_per_GPa": {"HSE06": -12, "DD-r²SCAN": -14, "r²SCAN": -3}, "growth_of_its_distance_from_the_conduction_band_meV_per_GPa": {"HSE06": 51, "DD-r²SCAN": 52, "r²SCAN": 38}}], "agreement_of_the_methods": "Each of the defect's volumes and slopes has 3 methods. Of the 19 that aren't close to zero, they differ on the sign of 1 (the volume of the charge +1 at the conduction band), and their range is a median 42% of the largest size. They agree on the order of the charges' volumes.", "series_in_HSE06": {"hydrostatic_pressure": {"volume_change_%": [-1.5, 0.0, 1.5], "pressure_GPa": [3.09, 0.0, -2.88], "band_gap_eV": [3.341, 3.225, 3.11], "charge_+1": {"change_in_formation_energy_meV": [-107, 0, 80], "the_same_at_the_conduction_band_meV": [9, 0, -35], "mean_distance_from_Fe_to_its_4_nearest_N_Å": [1.844, 1.858, 1.886], "mean_distance_from_Be_to_its_3_nearest_N_Å": [1.716, 1.722, 1.727]}, "charge_0": {"change_in_formation_energy_meV": [-83, 0, 68], "mean_distance_from_Be_to_its_3_nearest_N_Å": [1.713, 1.719, 1.726], "mean_distance_from_Fe_to_its_4_nearest_N_Å": [1.914, 1.926, 1.938]}, "charge_-1": {"change_in_formation_energy_meV": [-116, 0, 107], "mean_distance_from_Fe_to_its_4_nearest_N_Å": [1.962, 1.971, 1.981], "mean_distance_from_Be_to_its_4_nearest_N_Å": [1.815, 1.829, 1.843]}, "(+1/0)_between_different_centres_above_the_valence_band_eV": [0.037, 0.013, 0.001], "(0/-1)_between_different_centres_above_the_valence_band_eV": [0.622, 0.655, 0.694]}, "biaxial_strain_on_(0 0 1)": {"strain_%": [-2.0, -1.0, 0.0, 1.0, 2.0], "stress_GPa": [-9.77, -4.71, 0.0, 4.37, 8.4], "volume_change_per_unit_strain": 1.52, "band_gap_eV": [3.321, 3.282, 3.225, 3.094, 2.944], "rise_of_the_valence_top_beyond_its_mean_slope_meV": [15, 4, 0, 62, 137], "charge_+1": {"change_in_formation_energy_meV": [-324, -149, 0, 183, 357], "the_same_at_the_conduction_band_meV": [-228, -92, 0, 52, 76], "mean_distance_from_Fe_to_its_4_nearest_N_Å": [1.832, 1.849, 1.858, 1.87, 1.882], "mean_distance_from_Be_to_its_3_nearest_N_Å": [1.691, 1.705, 1.722, 1.741, 1.762]}, "charge_0": {"change_in_formation_energy_meV": [-154, -60, 0, 32, 40], "mean_distance_from_Be_to_its_3_nearest_N_Å": [1.712, 1.714, 1.719, 1.724, 1.731], "mean_distance_from_Fe_to_its_4_nearest_N_Å": [1.904, 1.916, 1.926, 1.937, 1.948]}, "charge_-1": {"change_in_formation_energy_meV": [-320, -148, 0, 67, 105], "mean_distance_from_Fe_to_its_4_nearest_N_Å": [1.951, 1.961, 1.971, 1.981, 1.992], "mean_distance_from_Be_to_its_4_nearest_N_Å": [1.802, 1.815, 1.829, 1.843, 1.859]}, "(+1/0)_between_different_centres_above_the_valence_band_eV": [0.183, 0.102, 0.013, -0.138, -0.304], "notes": ["At +1% and +2%, (+1/0) lies in the valence band, so the charge +1 isn't stable in the gap there, though the supercell holds it."], "(0/-1)_between_different_centres_above_the_valence_band_eV": [0.489, 0.567, 0.655, 0.69, 0.721]}, "uniaxial_stress_along_[1 0 0]_unless_another_is_named": {"strain_%": [-1.0, 0.0, 1.0], "stress_GPa": [-3.15, 0.0, 3.02], "volume_change_per_unit_strain": 0.52, "band_gap_eV": [3.206, 3.225, 3.166], "rise_of_the_valence_top_beyond_its_mean_slope_meV": [39, 0, 36], "charge_+1": {"direction": ["[1 0 0]", null, "[0 1 0]"], "change_in_formation_energy_meV": [-42, 0, 49], "the_same_at_the_conduction_band_meV": [-61, 0, -10], "mean_distance_from_Fe_to_its_4_nearest_N_Å": [1.851, 1.858, 1.869], "mean_distance_from_Be_to_its_3_nearest_N_Å": [1.716, 1.722, 1.726]}, "charge_0": {"direction": ["[1 1 0]", null, "[1 0 0]"], "change_in_formation_energy_meV": [-39, 0, -1], "mean_distance_from_Be_to_its_3_nearest_N_Å": [1.713, 1.719, 1.719], "mean_distance_from_Fe_to_its_4_nearest_N_Å": [1.922, 1.926, 1.93]}, "charge_-1": {"direction": ["[1 1 0]", null, "[1 0 0]"], "change_in_formation_energy_meV": [-90, 0, 8], "mean_distance_from_Fe_to_its_4_nearest_N_Å": [1.968, 1.971, 1.975], "mean_distance_from_Be_to_its_4_nearest_N_Å": [1.824, 1.829, 1.834]}, "(+1/0)_between_different_centres_above_the_valence_band_eV": [0.016, 0.013, -0.036], "notes": ["At +1%, (+1/0) lies in the valence band, so the charge +1 isn't stable in the gap there, though the supercell holds it."], "(0/-1)_between_different_centres_above_the_valence_band_eV": [0.604, 0.655, 0.664]}}, "run_times": ["HSE06 relaxation and search for lower states of the perfect supercell, in the DFT code (300 atoms): 44 s on one H100.", "HSE06 relaxation and search for lower states, in the DFT code, 3 runs (300 atoms): 56 to 81 s each on one H100.", "HSE06 relaxations and searches for lower states under strain of the perfect supercell, in the DFT code, 5 runs (300 atoms): 83 to 145 s each on one H200.", "HSE06 relaxations and searches for lower states under strain, in the DFT code, 3 runs (300 atoms): 308 to 607 s each on one H100.", "DD-r²SCAN relaxation and search for lower states of the perfect supercell, in the DFT code (300 atoms): 58 s on one H200.", "DD-r²SCAN relaxation and search for lower states, in the DFT code, 3 runs (300 atoms): 67 to 139 s each on one H100.", "r²SCAN relaxation and search for lower states of the perfect supercell, in the DFT code (300 atoms): 103 s on 32 vCPUs (AMD EPYC).", "r²SCAN relaxation and search for lower states, in the DFT code, 3 runs (300 atoms): 248 to 698 s each on 32 vCPUs (AMD EPYC 9755, Intel Xeon 6975P-C)."]}